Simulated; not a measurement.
{"property": "how strain changes a point defect's energies", "host": "monoclinic ZrO2", "formula": "ZrO2", "defect": "Sc on a site of Zr paired with a vacancy of O", "symbol": "Sc_Zr–v_O", "method": "Plane-wave PAW DFT, in a supercell of 144 sites with one k-point away from Γ, Gaussian smearing of 0.01 eV and no symmetry, at 0 K and without vibrations, dispersion or spin–orbit coupling. Each charge starts from its own lowest site, structure and spin, which a search of many sites, rebonded shapes and random moves had found in r²SCAN and HSE06, without strain and with an older build. HSE06 relaxed the atoms to 0.005 eV/Å without strain, and to 0.01 at each strain of the series. DD-r²SCAN and r²SCAN each moved the atoms again, without strain. Each method has its own lattice and elastic constants, and its cutoff's middle is 510 eV in HSE06, 570 eV in DD-r²SCAN and 570 eV in r²SCAN. DD-r²SCAN is a dielectric-dependent global hybrid on r²SCAN, whose 20.6% of exact exchange is the inverse of r²SCAN's optical permittivity. Each relaxed cell was searched for lower electronic states, with an open shell's net spin held. A strained one starts from the unstrained structure and magnetic order, so another form may come lower under strain. Dipoles come from the stress less the perfect supercell's, averaged over the defect's own symmetry. Charged formation energies have Kumagai and Oba's correction, with r²SCAN's static permittivity and its slope in the strain. Their dipoles take the band edge's own slope, in place of the program's estimated offset.", "known_error": "Against measurements, and as a share of their mean size, HSE06 missed the volumes of 12 dopants in Si, Ge, GaAs and diamond by 20% on average, the pressure shifts of 16 levels in Si, Ge, GaAs and InP by 19%, and the traceless dipoles of 6 defects in Si and diamond by 26%, with every clear sign right. Most of those levels' shifts are largely the band's own. No other host was checked, and so no oxide or nitride.", "definitions": "Strain and stress are positive in tension. The conventional cell's a lies along x and its b in the plane of x and y, and tensors are listed as xx, yy, zz, yz, xz and xy. The elastic dipole is minus the formation energy's slope in the strain, with the atoms' chemical potentials fixed. The relaxation volume is that energy's slope in the pressure, where 1 Å³ is 6.24 meV/GPa. It's the crystal's change of volume at a fixed number of sites. An atom's listed neighbours are only its nearest, and may leave out bonds that are over about a tenth longer. So these volumes and the series leave out the new site that a vacancy's atom may take elsewhere, which its formation volume and enthalpy would include. A charged defect's values depend on where its electrons go, and have the Fermi level tied to the valence band's top unless they name the conduction band. Where a strain splits either edge, dipoles and slopes take its mean, while the series takes the highest valence state and the lowest conduction one. Under biaxial strain the crystal is a film on the named plane with a free face, and under uniaxial stress a bar along the named direction with free sides, both by linear elasticity. The values hold only for the printed form and its copies under the host's symmetry. Any form on an unlike site or along an unlike bond wasn't strained, though it can lie close in energy and have slopes of the other sign.", "notes": ["By the search it can also take the charge +2, at which it wasn't strained.", "All the methods share a supercell and k-point that needn't have the host's symmetry. Where an unpaired electron has nearly equal orbitals to choose from, that can pick one or turn the dipole."], "host_crystal": {"space_group": "P2_1/c", "a_b_c_Å": {"HSE06": [5.15, 5.197, 5.323], "DD-r²SCAN": [5.135, 5.199, 5.305], "r²SCAN": [5.153, 5.225, 5.33]}, "β_in_HSE06_degrees": 99.6, "volume_per_atom_Å3": {"HSE06": 11.71, "DD-r²SCAN": 11.65, "r²SCAN": 11.8}, "bulk_modulus_GPa": {"HSE06": 203, "DD-r²SCAN": 185, "r²SCAN": 176}, "elastic_constants_in_HSE06_GPa": {"C11": 344, "C12": 177, "C13": 107, "C15": 45, "C22": 393, "C23": 170, "C25": -6, "C33": 293, "C35": 1, "C44": 87, "C46": -10, "C55": 92, "C66": 130}, "band_gap_eV": {"HSE06": 5.3, "DD-r²SCAN": 6.02, "r²SCAN": 4.15}, "gap_under_pressure_meV_per_GPa": {"HSE06": -3.6, "DD-r²SCAN": 1.9, "r²SCAN": 0.8}, "dipole_to_add_per_unit_charge_for_the_conduction_band_in_HSE06_eV": [0.1, 3.7, -3.5, 0.0, -2.1, 0.0]}, "states": [{"charge": 1, "net_spin_μB": 0, "structure_in_HSE06": {"point_group_within_0.1_Å": "1", "in_words": "One Sc has 6 O at 2.04 to 2.25 Å, and lies 0.24 Å from a site of Zr, which in the perfect crystal has 7 neighbours at a mean 2.15 Å. A site of O, which in the perfect crystal has 3 neighbours at a mean 2.08 Å, is empty, with 2 Zr at 2.28 to 2.30 Å and 1 Sc at 2.30 Å from its middle. The host's other largest moves are O by 0.39 Å.", "nearest_atoms_Å": ["Sc 0.97 -0.59 0.17", "O -0.46 -1.88 0.89", "O 2.38 -1.65 -0.87", "O 1.45 0.96 1.53", "O 1.95 -1.59 1.78", "O -0.02 -1.09 -1.65", "O -2.91 1.03 -0.96", "O 1.87 1.05 -1.09", "Zr -2.28 2.27 0.65", "Zr -1.72 -0.17 -2.21"]}, "Bader_charges_and_volumes_in_HSE06": "Sc +2.15 e and 9.1 Å³; the perfect host's O -1.36 e and 12.7 Å³; the perfect host's Zr +2.73 e and 9.8 Å³", "elastic_dipole_eV": {"HSE06": [-2.5, -1.8, -0.5, -0.1, 0.6, -3.5], "DD-r²SCAN": [-2.6, -2.2, -0.9, 0.0, 0.6, -3.6], "r²SCAN": [-2.5, -2.1, -0.9, -0.1, 0.6, -3.4]}, "relaxation_volume_Å3": {"HSE06": -1.2, "DD-r²SCAN": -1.6, "r²SCAN": -1.6}, "relaxation_volume_with_the_Fermi_level_at_the_conduction_band_Å3": {"HSE06": -1.8, "DD-r²SCAN": -1.3, "r²SCAN": -1.5}, "slopes_of_the_formation_energy": {"meV_per_%_of_biaxial_strain": {"(0 0 1)": {"HSE06": 40, "DD-r²SCAN": 42, "r²SCAN": 38}}, "meV_per_%_of_strain_under_uniaxial_stress": {"[1 0 0]": {"HSE06": 20, "DD-r²SCAN": 20, "r²SCAN": 18}}}}, {"charge": 0, "net_spin_μB": 1, "structure_in_HSE06": {"point_group_within_0.04_Å": "1", "in_words": "One Sc has 6 O at 2.05 to 2.21 Å, and lies 0.15 Å from a site of Zr, which in the perfect crystal has 7 neighbours at a mean 2.15 Å. A site of O, which in the perfect crystal has 3 neighbours at a mean 2.08 Å, is empty, with 2 Zr at 2.15 to 2.21 Å and 1 Sc at 2.19 Å from its middle. The largest moments, in μB, are 0.33 on Zr, 0.27 on Zr and 0.13 on Sc.", "nearest_atoms_Å": ["Sc 0.63 0.81 -0.38", "O -1.17 1.76 -0.58", "O -0.26 -0.08 -2.09", "O 1.68 2.27 -1.55", "Zr -2.43 -1.94 0.10", "O 1.26 2.22 1.10", "O 2.17 -0.41 -1.33", "Zr 0.13 -1.50 2.35", "O 1.53 -0.35 1.27"]}, "Bader_charges_and_volumes_in_HSE06": "Sc +2.13 e and 9.2 Å³", "elastic_dipole_eV": {"HSE06": [-1.7, -3.4, -2.8, 0.1, -0.5, 1.9], "DD-r²SCAN": [-1.3, -3.8, -1.8, 0.1, -0.9, 1.8], "r²SCAN": [-1.3, -3.6, -1.8, 0.2, -0.7, 1.8]}, "relaxation_volume_Å3": {"HSE06": -1.8, "DD-r²SCAN": -1.2, "r²SCAN": -1.3}, "slopes_of_the_formation_energy": {"meV_per_%_of_biaxial_strain": {"(0 0 1)": {"HSE06": 22, "DD-r²SCAN": 29, "r²SCAN": 28}}, "meV_per_%_of_strain_under_uniaxial_stress": {"[1 0 0]": {"HSE06": -3, "DD-r²SCAN": -9, "r²SCAN": -8}}}}, {"charge": -1, "net_spin_μB": 0, "structure_in_HSE06": {"point_group_within_0.1_Å": "1", "in_words": "One Sc has 6 O at 2.04 to 2.30 Å, and lies on a site of Zr, which in the perfect crystal has 7 neighbours at a mean 2.15 Å. A site of O, which in the perfect crystal has 4 neighbours at a mean 2.21 Å, is empty, with 3 Zr at 2.14 to 2.23 Å and 1 Sc at 2.30 Å from its middle.", "nearest_atoms_Å": ["Sc -0.57 -0.79 0.61", "O -1.74 -2.28 1.36", "O -2.25 0.37 0.28", "Zr 2.13 -0.32 -1.59", "Zr -0.07 2.27 -2.02", "O -1.30 -1.45 -1.29", "O 0.16 0.73 1.97", "O 1.05 -1.85 -0.39", "Zr 1.70 1.81 1.02", "O 0.62 -1.84 2.28"]}, "Bader_charges_and_volumes_in_HSE06": "Sc +2.11 e and 9.0 Å³", "elastic_dipole_eV": {"HSE06": [2.4, -2.0, -4.3, -1.1, -0.5, 0.5], "DD-r²SCAN": [2.8, -2.4, -3.4, -1.1, -0.7, 0.5], "r²SCAN": [2.6, -2.4, -3.5, -1.1, -0.5, 0.4]}, "relaxation_volume_Å3": {"HSE06": -1.0, "DD-r²SCAN": -0.4, "r²SCAN": -0.7}, "relaxation_volume_with_the_Fermi_level_at_the_conduction_band_Å3": {"HSE06": -0.4, "DD-r²SCAN": -0.8, "r²SCAN": -0.8}, "slopes_of_the_formation_energy": {"meV_per_%_of_biaxial_strain": {"(0 0 1)": {"HSE06": -47, "DD-r²SCAN": -42, "r²SCAN": -40}}, "meV_per_%_of_strain_under_uniaxial_stress": {"[1 0 0]": {"HSE06": -40, "DD-r²SCAN": -43, "r²SCAN": -40}}}}], "levels": [{"transition": "(+1/0)", "notes": ["These charges' lowest forms are different centres, on unlike sites, along unlike axes or with their parts exchanged. So this level and its shifts hold only if the defect can move from one to the other."], "above_the_valence_band_eV": {"HSE06": 4.03, "DD-r²SCAN": 4.35, "r²SCAN": 3.21}, "growth_of_its_distance_from_the_valence_band_meV_per_GPa": {"HSE06": -4, "DD-r²SCAN": 3, "r²SCAN": 2}, "growth_of_its_distance_from_the_conduction_band_meV_per_GPa": {"HSE06": 0, "DD-r²SCAN": -1, "r²SCAN": -1}}, {"transition": "(0/-1)", "notes": ["These charges' lowest forms are different centres, on unlike sites, along unlike axes or with their parts exchanged. So this level and its shifts hold only if the defect can move from one to the other."], "above_the_valence_band_eV": {"HSE06": 4.5, "DD-r²SCAN": 4.97, "r²SCAN": 3.76}, "growth_of_its_distance_from_the_valence_band_meV_per_GPa": {"HSE06": 5, "DD-r²SCAN": 4, "r²SCAN": 4}, "growth_of_its_distance_from_the_conduction_band_meV_per_GPa": {"HSE06": -9, "DD-r²SCAN": -3, "r²SCAN": -3}}], "agreement_of_the_methods": "Each of the defect's volumes and slopes has 3 methods. Of the 13 that aren't close to zero, they agree on every sign, and their range is a median 28% of the largest size. They agree on the order of the charges' volumes.", "series_in_HSE06": {"hydrostatic_pressure": {"volume_change_%": [-1.5, 0.0, 1.5], "pressure_GPa": [2.91, 0.0, -3.05], "band_gap_eV": [5.294, 5.296, 5.311], "charge_+1": {"change_in_formation_energy_meV": [-26, 0, 13], "the_same_at_the_conduction_band_meV": [-28, 0, 28], "mean_distance_from_Sc_to_its_6_nearest_O_Å": [2.112, 2.123, 2.135], "mean_distance_from_an_empty_site_of_O_to_its_neighbours_Å": [2.279, 2.293, 2.309]}, "charge_0": {"change_in_formation_energy_meV": [-31, 0, 35], "mean_distance_from_Sc_to_its_6_nearest_O_Å": [2.133, 2.142, 2.151], "mean_distance_from_an_empty_site_of_O_to_its_neighbours_Å": [2.167, 2.182, 2.201]}, "charge_-1": {"change_in_formation_energy_meV": [-16, 0, 19], "mean_distance_from_Sc_to_its_5_nearest_O_Å": [2.112, 2.12, 2.128], "mean_distance_from_an_empty_site_of_O_to_its_neighbours_Å": [2.187, 2.203, 2.22]}, "(+1/0)_between_different_centres_above_the_valence_band_eV": [4.021, 4.026, 4.047], "(0/-1)_between_different_centres_above_the_valence_band_eV": [4.516, 4.501, 4.485]}, "biaxial_strain_on_(0 0 1)": {"strain_%": [-2.0, -1.0, 0.0, 1.0, 2.0], "stress_GPa": [-8.19, -4.09, 0.0, 3.97, 7.74], "volume_change_per_unit_strain": 1.05, "band_gap_eV": [5.553, 5.396, 5.296, 5.226, 5.17], "rise_of_the_valence_top_beyond_its_mean_slope_meV": [-42, -12, 0, -10, -36], "charge_+1": {"change_in_formation_energy_meV": [-147, -60, 0, 26, 21], "the_same_at_the_conduction_band_meV": [110, 40, 0, -45, -105], "mean_distance_from_Sc_to_its_6_nearest_O_Å": [2.11, 2.116, 2.123, 2.131, 2.138], "mean_distance_from_an_empty_site_of_O_to_its_neighbours_Å": [2.267, 2.279, 2.293, 2.308, 2.323]}, "charge_0": {"change_in_formation_energy_meV": [-66, -29, 0, 15, 17], "mean_distance_from_Sc_to_its_6_nearest_O_Å": [2.132, 2.137, 2.142, 2.147, 2.152], "mean_distance_from_an_empty_site_of_O_to_its_neighbours_Å": [2.146, 2.163, 2.182, 2.202, 2.221]}, "charge_-1": {"change_in_formation_energy_meV": [87, 48, 0, -48, -100], "mean_distance_from_Sc_to_its_5_nearest_O_Å": [2.096, 2.108, 2.12, 2.131, 2.141], "mean_distance_from_an_empty_site_of_O_to_its_neighbours_Å": [2.183, 2.193, 2.203, 2.215, 2.226]}, "(+1/0)_between_different_centres_above_the_valence_band_eV": [4.107, 4.057, 4.026, 4.015, 4.021], "(0/-1)_between_different_centres_above_the_valence_band_eV": [4.655, 4.578, 4.501, 4.438, 4.385]}, "uniaxial_stress_along_[1 0 0]": {"strain_%": [-1.0, 0.0, 1.0], "stress_GPa": [-2.3, 0.0, 2.43], "volume_change_per_unit_strain": 0.47, "band_gap_eV": [5.296, 5.296, 5.285], "charge_+1": {"change_in_formation_energy_meV": [-20, 0, 16], "the_same_at_the_conduction_band_meV": [-20, 0, 5], "mean_distance_from_Sc_to_its_6_nearest_O_Å": [2.122, 2.123, 2.125], "mean_distance_from_an_empty_site_of_O_to_its_neighbours_Å": [2.29, 2.293, 2.298]}, "charge_0": {"change_in_formation_energy_meV": [3, 0, -3], "mean_distance_from_Sc_to_its_6_nearest_O_Å": [2.14, 2.142, 2.143], "mean_distance_from_an_empty_site_of_O_to_its_neighbours_Å": [2.178, 2.182, 2.188]}, "charge_-1": {"change_in_formation_energy_meV": [39, 0, -42], "mean_distance_from_Sc_to_its_5_nearest_O_Å": [2.118, 2.12, 2.122], "mean_distance_from_an_empty_site_of_O_to_its_neighbours_Å": [2.2, 2.203, 2.207]}, "(+1/0)_between_different_centres_above_the_valence_band_eV": [4.048, 4.026, 4.006], "(0/-1)_between_different_centres_above_the_valence_band_eV": [4.537, 4.501, 4.463]}}, "run_times": ["HSE06 relaxation and search for lower states of the perfect supercell, in the DFT code (144 atoms): 37 s on one H200.", "HSE06 relaxation and search for lower states, in the DFT code, 3 runs (143 atoms): 31 to 64 s each on one H100.", "HSE06 relaxations and searches for lower states under strain of the perfect supercell, in the DFT code, 2 runs (144 atoms): 54 to 107 s each on one H100.", "HSE06 relaxations and searches for lower states under strain of the perfect supercell, in the DFT code (144 atoms): 51 s on one H200.", "HSE06 relaxations and searches for lower states under strain, in the DFT code, 3 runs (143 atoms): 192 to 228 s each on one H100.", "DD-r²SCAN relaxation and search for lower states of the perfect supercell, in the DFT code (144 atoms): 49 s on one H200.", "DD-r²SCAN relaxation and search for lower states, in the DFT code, 3 runs (143 atoms): 43 to 53 s each on one H100.", "r²SCAN relaxation and search for lower states of the perfect supercell, in the DFT code (144 atoms): 147 s on 8 vCPUs (AMD EPYC).", "r²SCAN relaxation and search for lower states, in the DFT code, 3 runs (143 atoms): 333 to 573 s each on 8 vCPUs (AMD EPYC 9755)."]}